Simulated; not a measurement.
{"property": "how strain changes a point defect's energies", "host": "wurtzite GaN", "formula": "GaN", "defect": "Be on a site of Ga paired with Zn on a site of Ga", "symbol": "Be_Ga–Zn_Ga", "method": "Plane-wave PAW DFT, in a supercell of 300 sites with one k-point at Γ, Gaussian smearing of 0.01 eV and no symmetry, at 0 K and without vibrations, dispersion or spin–orbit coupling. Each charge starts from its own lowest site, structure and spin, which a search of many sites, rebonded shapes and random moves had found in r²SCAN and HSE06, without strain and with an older build. HSE06 relaxed the atoms to 0.005 eV/Å without strain, and to 0.01 at each strain of the series. DD-r²SCAN and r²SCAN each moved the atoms again, without strain. Each method has its own lattice and elastic constants, and its cutoff's middle is 510 eV in HSE06, 570 eV in DD-r²SCAN and 570 eV in r²SCAN. DD-r²SCAN is a dielectric-dependent global hybrid on r²SCAN, whose 18.4% of exact exchange is the inverse of r²SCAN's optical permittivity. G₀W₀ gives only the slope of the host's gap, on r²SCAN's orbitals and lattice and among 6×6×2 k-points, and warned that its gap or screening isn't converged. Each relaxed cell was searched for lower electronic states, with an open shell's net spin held. A strained one starts from the unstrained structure and magnetic order, so another form may come lower under strain. Dipoles come from the stress less the perfect supercell's, averaged over the defect's own symmetry. Charged formation energies have Kumagai and Oba's correction, with r²SCAN's static permittivity and its slope in the strain. Their dipoles take the band edge's own slope, in place of the program's estimated offset.", "known_error": "Against measurements, and as a share of their mean size, HSE06 missed the volumes of 12 dopants in Si, Ge, GaAs and diamond by 20% on average, the pressure shifts of 16 levels in Si, Ge, GaAs and InP by 19%, and the traceless dipoles of 6 defects in Si and diamond by 26%, with every clear sign right. Most of those levels' shifts are largely the band's own. No other host was checked, and so no oxide or nitride.", "definitions": "Strain and stress are positive in tension. The conventional cell's a lies along x and its b in the plane of x and y, and tensors are listed as xx, yy, zz, yz, xz and xy. The elastic dipole is minus the formation energy's slope in the strain, with the atoms' chemical potentials fixed. The relaxation volume is that energy's slope in the pressure, where 1 Å³ is 6.24 meV/GPa. It's the crystal's change of volume at a fixed number of sites. An atom's listed neighbours are only its nearest, and may leave out bonds that are over about a tenth longer. A charged defect's values depend on where its electrons go, and have the Fermi level tied to the valence band's top unless they name the conduction band. Where a strain splits either edge, dipoles and slopes take its mean, while the series takes the highest valence state and the lowest conduction one. Under biaxial strain the crystal is a film on the named plane with a free face, and under uniaxial stress a bar along the named direction with free sides, both by linear elasticity. Slopes are for the printed orientation under each equivalent plane or direction. The series takes at each sign the one that lowers the energy most, as if the defect could turn. Each charge is oriented and turned by itself, so the difference of two charges' printed slopes needn't be a level's. The values hold only for the printed form and its copies under the host's symmetry. Any form on an unlike site or along an unlike bond (basal instead of along c, or the reverse) wasn't strained, though it can lie close in energy and have slopes of the other sign.", "notes": ["At the charge -2: In the search this pair lay above its separated parts at every Fermi level, so it isn't bound, and would last only while they can't move.", "By the search it can also take the charge +1, at which it wasn't strained."], "host_crystal": {"space_group": "P6_3mc", "a_b_c_Å": {"HSE06": [3.185, 3.185, 5.178], "DD-r²SCAN": [3.171, 3.171, 5.157], "r²SCAN": [3.184, 3.184, 5.184]}, "volume_per_atom_Å3": {"HSE06": 11.37, "DD-r²SCAN": 11.23, "r²SCAN": 11.38}, "bulk_modulus_GPa": {"HSE06": 199, "DD-r²SCAN": 209, "r²SCAN": 196}, "elastic_constants_in_HSE06_GPa": {"C11": 368, "C12": 134, "C13": 96, "C33": 402, "C44": 101, "C66": 117}, "band_gap_eV": {"HSE06": 3.22, "DD-r²SCAN": 3.81, "r²SCAN": 2.37}, "gap_under_pressure_meV_per_GPa": {"HSE06": 38.6, "DD-r²SCAN": 37.6, "r²SCAN": 35.7, "G₀W₀": 46.2}, "dipole_to_add_per_unit_charge_for_the_conduction_band_in_HSE06_eV": [5.9, 5.9, 11.2, 0.0, 0.0, 0.0]}, "states": [{"charge": -1, "net_spin_μB": 1, "structure_in_HSE06": {"point_group_within_0.04_Å": "1", "in_words": "One Zn has 3 N at 1.97 to 1.99 Å and 1 N at 2.29 Å, and lies on a site of Ga, which in the perfect crystal has 4 neighbours at a mean 1.95 Å. One Be has 4 N at 1.80 to 1.83 Å, and lies on a site of Ga, which in the perfect crystal has 4 neighbours at a mean 1.95 Å. The largest moments, in μB, are 0.60 on N.", "nearest_atoms_Å": ["Zn 0.83 1.43 0.00", "Be -0.83 -1.43 -0.01", "N -0.86 -1.38 1.80", "N 0.64 -2.25 -0.64", "N -1.00 0.24 -0.69", "N -2.36 -2.23 -0.65", "N 0.72 1.38 1.98", "N 2.37 0.42 -0.71", "N 0.71 3.28 -0.71"]}, "Bader_charges_and_volumes_in_HSE06": "Zn +1.12 e and 10.7 Å³; Be +1.72 e and 1.7 Å³; the perfect host's Ga +1.69 e and 9.1 Å³; the perfect host's N -1.69 e and 13.7 Å³", "elastic_dipole_eV": {"HSE06": [-7.3, -5.9, -2.5, -0.4, -0.3, -1.2], "DD-r²SCAN": [-7.4, -5.8, -2.4, -0.4, -0.3, -1.2], "r²SCAN": [-9.5, -7.8, -3.4, -0.3, -0.4, -1.8]}, "relaxation_volume_Å3": {"HSE06": -4.2, "DD-r²SCAN": -4.0, "r²SCAN": -5.6}, "relaxation_volume_with_the_Fermi_level_at_the_conduction_band_Å3": {"HSE06": -10.4, "DD-r²SCAN": -10.0, "r²SCAN": -11.4}, "slopes_of_the_formation_energy": {"meV_per_%_of_biaxial_strain": {"(0 0 1)": {"HSE06": 120, "DD-r²SCAN": 121, "r²SCAN": 158}}, "meV_per_%_of_strain_under_uniaxial_stress": {"[1 0 0], [1 1 0]": {"HSE06": 50, "DD-r²SCAN": 50, "r²SCAN": 67}, "[0 1 0]": {"HSE06": 22, "DD-r²SCAN": 21, "r²SCAN": 26}}}}, {"charge": -2, "net_spin_μB": 0, "structure_in_HSE06": {"point_group_within_0.1_Å": "1", "in_words": "One Be has 4 N at 1.75 to 1.85 Å, and lies on a site of Ga, which in the perfect crystal has 4 neighbours at a mean 1.95 Å. One Zn has 4 N at 2.01 to 2.06 Å, and lies on a site of Ga, which in the perfect crystal has 4 neighbours at a mean 1.95 Å.", "nearest_atoms_Å": ["Be 0.77 1.35 0.00", "Zn -0.77 -1.35 0.00", "N -0.68 0.57 -0.61", "N 0.80 3.10 -0.59", "N 0.79 1.35 1.85", "N 2.30 0.48 -0.59", "N 0.86 -2.37 -0.65", "N -0.80 -1.42 2.04", "N -2.44 -2.36 -0.65"]}, "Bader_charges_and_volumes_in_HSE06": "Be +1.72 e and 1.7 Å³; Zn +1.12 e and 10.4 Å³", "elastic_dipole_eV": {"HSE06": [-7.3, -6.7, -1.7, 0.0, -0.2, 0.2], "DD-r²SCAN": [-7.5, -6.9, -1.6, 0.0, -0.2, 0.2], "r²SCAN": [-8.1, -7.6, -2.1, 0.0, -0.2, 0.2]}, "relaxation_volume_Å3": {"HSE06": -4.2, "DD-r²SCAN": -4.1, "r²SCAN": -4.8}, "relaxation_volume_with_the_Fermi_level_at_the_conduction_band_Å3": {"HSE06": -16.6, "DD-r²SCAN": -16.1, "r²SCAN": -16.3}, "slopes_of_the_formation_energy": {"meV_per_%_of_biaxial_strain": {"(0 0 1)": {"HSE06": 132, "DD-r²SCAN": 135, "r²SCAN": 148}}, "meV_per_%_of_strain_under_uniaxial_stress": {"[1 0 0]": {"HSE06": 48, "DD-r²SCAN": 49, "r²SCAN": 53}, "[1 1 0]": {"HSE06": 41, "DD-r²SCAN": 42, "r²SCAN": 46}, "[0 1 0]": {"HSE06": 45, "DD-r²SCAN": 46, "r²SCAN": 50}}}}], "levels": [{"transition": "(-1/-2)", "above_the_valence_band_eV": {"HSE06": 1.09, "DD-r²SCAN": 1.35, "r²SCAN": 0.73}, "growth_of_its_distance_from_the_valence_band_meV_per_GPa": {"HSE06": 0, "DD-r²SCAN": -1, "r²SCAN": 5}, "growth_of_its_distance_from_the_conduction_band_meV_per_GPa": {"HSE06": 39, "DD-r²SCAN": 38, "r²SCAN": 31}}], "agreement_of_the_methods": "Each of the defect's volumes and slopes has 3 methods. Of the 13 that aren't close to zero, they differ on the sign of 1 (the shift of (-1/-2) from the valence band), and their range is a median 16% of the largest size. They differ on the order of the charges' volumes.", "series_in_HSE06": {"hydrostatic_pressure": {"volume_change_%": [-1.5, 0.0, 1.5], "pressure_GPa": [3.09, 0.0, -2.88], "band_gap_eV": [3.341, 3.225, 3.11], "charge_-1": {"change_in_formation_energy_meV": [-85, 0, 72], "mean_distance_from_Zn_to_its_3_nearest_N_Å": [1.971, 1.977, 1.984], "mean_distance_from_Be_to_its_4_nearest_N_Å": [1.799, 1.812, 1.824]}, "charge_-2": {"change_in_formation_energy_meV": [-85, 0, 73], "mean_distance_from_Be_to_its_4_nearest_N_Å": [1.812, 1.826, 1.84], "mean_distance_from_Zn_to_its_4_nearest_N_Å": [2.023, 2.035, 2.047]}, "(-1/-2)_above_the_valence_band_eV": [1.09, 1.09, 1.091]}, "biaxial_strain_on_(0 0 1)": {"strain_%": [-2.0, -1.0, 0.0, 1.0, 2.0], "stress_GPa": [-9.77, -4.71, 0.0, 4.37, 8.4], "volume_change_per_unit_strain": 1.52, "band_gap_eV": [3.321, 3.282, 3.225, 3.094, 2.944], "rise_of_the_valence_top_beyond_its_mean_slope_meV": [15, 4, 0, 62, 137], "charge_-1": {"change_in_formation_energy_meV": [-309, -137, 0, 44, 48], "mean_distance_from_Zn_to_its_3_nearest_N_Å": [1.967, 1.972, 1.977, 1.981, 1.985], "mean_distance_from_Be_to_its_4_nearest_N_Å": [1.788, 1.8, 1.812, 1.824, 1.835]}, "charge_-2": {"change_in_formation_energy_meV": [-325, -148, 0, 0, -41], "mean_distance_from_Be_to_its_4_nearest_N_Å": [1.799, 1.812, 1.826, 1.84, 1.855], "mean_distance_from_Zn_to_its_4_nearest_N_Å": [2.01, 2.022, 2.035, 2.048, 2.062]}, "(-1/-2)_above_the_valence_band_eV": [1.073, 1.079, 1.09, 1.046, 1.001]}, "uniaxial_stress_along_[1 0 0]_unless_another_is_named": {"strain_%": [-1.0, 0.0, 1.0], "stress_GPa": [-3.15, 0.0, 3.02], "volume_change_per_unit_strain": 0.52, "band_gap_eV": [3.206, 3.225, 3.166], "rise_of_the_valence_top_beyond_its_mean_slope_meV": [39, 0, 36], "charge_-1": {"direction": ["[1 0 0]", null, "[0 1 0]"], "change_in_formation_energy_meV": [-96, 0, -15], "mean_distance_from_Zn_to_its_3_nearest_N_Å": [1.976, 1.977, 1.982], "mean_distance_from_Be_to_its_4_nearest_N_Å": [1.808, 1.812, 1.817]}, "charge_-2": {"direction": ["[1 0 0]", null, "[1 1 0]"], "change_in_formation_energy_meV": [-129, 0, -32], "mean_distance_from_Be_to_its_4_nearest_N_Å": [1.821, 1.826, 1.83], "mean_distance_from_Zn_to_its_4_nearest_N_Å": [2.031, 2.035, 2.04]}, "(-1/-2)_above_the_valence_band_eV": [1.056, 1.09, 1.072]}}, "run_times": ["HSE06 relaxation and search for lower states of the perfect supercell, in the DFT code (300 atoms): 44 s on one H100.", "HSE06 relaxation and search for lower states, in the DFT code, 2 runs (300 atoms): 55 to 108 s each on one H100.", "HSE06 relaxations and searches for lower states under strain of the perfect supercell, in the DFT code, 5 runs (300 atoms): 83 to 145 s each on one H200.", "HSE06 relaxations and searches for lower states under strain, in the DFT code, 2 runs (300 atoms): 366 to 417 s each on one H100.", "DD-r²SCAN relaxation and search for lower states of the perfect supercell, in the DFT code (300 atoms): 58 s on one H200.", "DD-r²SCAN relaxation and search for lower states, in the DFT code, 2 runs (300 atoms): 72 to 78 s each on one H100.", "r²SCAN relaxation and search for lower states of the perfect supercell, in the DFT code (300 atoms): 103 s on 32 vCPUs (AMD EPYC).", "r²SCAN relaxation and search for lower states, in the DFT code, 2 runs (300 atoms): 159 to 278 s each on 32 vCPUs (AMD EPYC 9755, Intel Xeon 6975P-C)."]}